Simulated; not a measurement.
{"reaction": "Ta((CH3)3CN)(N(CH3)2)3 + BCl3 → Ta((CH3)3CN)(N(CH3)2)2Cl + BCl2N(CH3)2", "what": "Exchange of ligands in the gas: N(CH3)2 on Ta changes places with Cl on the B of BCl3.", "abbreviations": {"(CH3)3CN": "tert-butylimido, bound by N"}, "about": "One reaction of two uncharged molecules in the gas. The first is a precursor for atomic layer or chemical vapour deposition, a fragment of one or the product of its earlier exchanges, and the other a co-reactant, etchant, by-product or radical that it may meet. Such reactions run where doses overlap, and are only analogues of those on a surface. The reaction was listed by rule, so the same pair may react faster in another way, and its molecules may never have been made. Each is taken as a monomer, though some, such as BH3 and many of Al's, dimerise. Formulas show which atoms are joined, and no multiple bonds.", "method": {"program": "PySCF 2.15.1, in Gaussian basis sets with density fitting. Elements beyond Kr have scalar-relativistic core potentials, and lighter ones no relativity.", "search": "The learned potential OrbMol-v2 searched each molecule's shapes, conformers and spins. It sought the path from random guesses with the bonds half made, and by drawing the free molecules together, and followed each saddle down on both sides. Isomers of one complex are taken to interconvert freely.", "structures": "The lowest few forms of each molecule and the lowest path's saddles were relaxed in ωB97X-D3(BJ), in def2-TZVP with def2-SVP on C and H. So were that path's intermediates, and the reactants' complex and the deepest one where the potential binds them by over 34 kJ/mol, in one whole spin. That functional also gave the harmonic vibrations (by finite differences), the dipoles, the Mayer bond orders and the Hirshfeld charges, whose free atoms are spherical, spin-restricted Hartree–Fock ones.", "energies": "Single points on those structures in def2-TZVPD, with no counterpoise correction. ωB97M-V is the main method, and each molecule has the spin that is lowest in it. Open shells are unrestricted, and so is a singlet saddle, pair's complex or molecule with a partly filled d shell, where ωB97X-D3(BJ) finds that lower. Those states were tested for stability only in that functional, from which the others start. The d⁰ molecules of Cr, Ru and Os were tested too, unless a doubt says otherwise, but are taken as open shells only where all four functionals prefer that by 8 kJ/mol or more, since exact exchange favours it. Other singlet molecules are restricted and untested. r²SCAN has no exact exchange, and usually puts barriers too low. Spin–orbit coupling is left out, but for the levels of free O, OH and halogen atoms, which are from separate first-order PBE0 runs in our DFT code.", "thermal_terms": "Ideal gases at 1 bar, of rigid rotors with unscaled harmonic vibrations, each in one conformer. The entropy of modes under about 100 cm⁻¹ is damped by Grimme's formula. All the methods share these terms.", "rates": "Transition-state theory from the free reactants over each saddle, with Eckart's tunnelling. That is in series with their meeting, as hard spheres 5 Å across, and with the products' parting, by detailed balance with such a meeting (or for a single product, with its falling apart at kT/h). They're forward rates, in the limit of high pressure, with any complex in a steady state. An error of 10 kJ/mol changes one eightfold at 300 °C. The shared entropies' error can be tenfold too, and isn't in the spread."}, "known_errors": ["Against measurements on small molecules, ωB97M-V missed three of our five marks. Its reaction enthalpies are off by 7 kJ/mol on average (8%) in 27 cases with no transition metal, which passed, and by 20 (24%) in 14 with one, which missed. Its 16 rates of abstraction are off threefold on average, which passed. Its 12 other rates are off twentyfold, and their changes between like cases by 106%, which missed. The worst are its only two of transition metals: Ti(NMe2)4 with NH3 is ten million times too slow, for no known reason, and Fe(CO)4 with H2, which changes spin, 20,000 times too fast. Its 20 activation energies are off by 7 kJ/mol (42%), which missed. In that order CCSD(T), which lacks that Ti case, is off by 6%, 16%, elevenfold, eightfold and 21%. Four more cases have no calculated rate. Nearly all the rates are of silanes and germanes, and none is of Mo, W, Ru, Rh or Ir, nor of an exchange between centres, a silylation, an addition to an oxo or a transfer of O.", "In 47 random cases with a rate, most of them small, a separate search from other random starts gave one over ten times higher in 1 (2%), by 300,000 times, and over ten times lower in 2.", "DFT refines only the potential's lowest saddle for a stage, unless that fails. "], "molecules": {"Ta((CH3)3CN)(N(CH3)2)3": {"spin": "singlet", "reacting_bonds": ["Ta–N 2.00 Å, order 1.06"], "charges_e": ["Ta +0.67"], "dipole_D": 1.52, "symmetry_number": 3}, "BCl3": {"spin": "singlet", "reacting_bonds": ["B–Cl 1.74 Å, order 1.33"], "charges_e": ["B +0.16"], "dipole_D": 0.0, "symmetry_number": 6}, "Ta((CH3)3CN)(N(CH3)2)2Cl": {"spin": "singlet", "reacting_bonds": ["Ta–Cl 2.35 Å, order 1.00"], "charges_e": ["Ta +0.64"], "dipole_D": 2.96, "symmetry_number": 1}, "BCl2N(CH3)2": {"spin": "singlet", "reacting_bonds": ["B–N 1.39 Å, order 1.48"], "charges_e": ["B +0.16"], "dipole_D": 3.23, "symmetry_number": 2}}, "reaction_enthalpy_at_298_K_kJ_mol": {"ωB97M-V": -159.1, "PW6B95-D3(BJ)": -160.6, "PBE0-D3(BJ)": -160.5, "r²SCAN-D4": -159.5, "range": "1.5 kJ/mol, 1% of their mean size", "signs": "agree"}, "of_which_zero_point_kJ_mol": 7.5, "reaction_entropy_at_298_K_J_mol_K": 12.3, "ωB97M-V_reaction_free_energy_at_1_bar_kJ_mol": {"100 °C": -163.8, "200 °C": -165.1, "300 °C": -166.4, "400 °C": -167.6}, "paths": [{"whole_spin": "singlet", "tries": 124, "path": "The lowest found. A lower one may exist.", "stages": [{"no_barrier": "On the potential the free reactants can fall together into an intermediate with both the old and the new bonds with no barrier. ωB97X-D3(BJ) single points at 24 places on that approach, from +5 to -207 kJ/mol over those molecules in their lowest spins, show none over 4 kJ/mol, though one between two of them wouldn't show, and that functional and basis tend to bind more than ωB97M-V does."}, {"saddle_between": "an intermediate with both the old and the new bonds and the products' complex, by descents in DFT", "imaginary_mode_cm-1": "41i", "enthalpy_over_the_free_reactants_at_298_K_kJ_mol": {"ωB97M-V": -146.6, "PW6B95-D3(BJ)": -145.8, "PBE0-D3(BJ)": -137.6, "r²SCAN-D4": -135.3, "range": "11.3 kJ/mol, 8% of their mean size", "signs": "agree"}, "of_which_zero_point_kJ_mol": 12.6, "entropy_at_298_K_J_mol_K": -206.7, "parting": ["Ta–N 2.70 Å, order 0.17", "B–Cl 2.83 Å, order 0.11"], "forming": ["Ta–Cl 2.43 Å, order 0.86", "B–N 1.44 Å, order 1.16"], "charge_on_the_first_reactants_atoms_e": 0.19, "structure_Å": "Ta 0.00 0.00 0.00; C -1.68 0.10 -3.59; H -2.52 -0.43 -3.11; H -2.03 0.49 -4.56; H -0.88 -0.63 -3.78; C -1.18 1.25 -2.70; C -2.34 2.24 -2.49; H -2.02 3.09 -1.88; H -3.19 1.75 -2.00; H -2.68 2.63 -3.46; C 0.00 1.97 -3.36; H 0.84 1.27 -3.52; H -0.29 2.40 -4.33; H 0.36 2.78 -2.70; N -0.75 0.70 -1.43; C 2.11 -2.05 0.04; H 1.90 -1.83 1.10; H 3.18 -1.83 -0.13; H 1.95 -3.14 -0.11; N 1.26 -1.27 -0.84; C 1.56 -1.54 -2.23; H 2.62 -1.33 -2.46; H 1.37 -2.60 -2.49; H 0.94 -0.91 -2.88; C -0.89 -2.12 1.82; H -1.63 -2.20 2.64; H 0.04 -1.74 2.27; H -0.69 -3.15 1.44; N -1.37 -1.24 0.77; C -2.62 -1.69 0.19; H -2.52 -2.70 -0.25; H -2.93 -1.00 -0.61; H -3.42 -1.74 0.95; C -1.30 1.03 2.98; H -1.77 1.67 3.74; H -1.90 0.12 2.85; H -0.29 0.76 3.32; N -1.21 1.72 1.68; C -2.56 1.87 1.09; H -3.21 2.44 1.76; H -2.99 0.87 0.93; H -2.49 2.38 0.13; Cl -0.26 3.88 0.20; B -0.36 2.89 1.65; Cl 1.79 1.11 1.20; Cl 0.40 3.52 3.10"}], "lowest_complexes_found": [{"what": "the products' complex", "enthalpy_over_the_free_reactants_at_298_K_kJ_mol": {"ωB97M-V": -276.5, "PW6B95-D3(BJ)": -266.1, "PBE0-D3(BJ)": -265.9, "r²SCAN-D4": -254.6, "range": "21.9 kJ/mol, 8% of their mean size", "signs": "agree"}, "entropy_at_298_K_J_mol_K": -224.2, "parting": ["Ta–N 2.28 Å, order 0.44", "B–Cl 4.51 Å, order 0.00"], "forming": ["Ta–Cl 2.38 Å, order 1.00", "B–N 1.58 Å, order 0.86"], "other_bonds_between_the_two": ["N–B 1.59 Å, order 0.83"], "charge_on_the_first_reactants_atoms_e": 0.42}, {"what": "an intermediate with both the old and the new bonds", "enthalpy_over_the_free_reactants_at_298_K_kJ_mol": {"ωB97M-V": -177.0, "PW6B95-D3(BJ)": -177.4, "PBE0-D3(BJ)": -171.2, "r²SCAN-D4": -162.2, "range": "15.2 kJ/mol, 9% of their mean size", "signs": "agree"}, "entropy_at_298_K_J_mol_K": -204.5, "parting": ["Ta–N 2.32 Å, order 0.36", "B–Cl 1.89 Å, order 0.98"], "forming": ["Ta–Cl 2.76 Å, order 0.33", "B–N 1.53 Å, order 0.98"], "other_bonds_between_the_two": ["Ta–Cl 2.87 Å, order 0.30"], "charge_on_the_first_reactants_atoms_e": 0.13}]}], "rates": {"°C": [100, 200, 300, 400], "log10_rate_constant_cm3_per_molecule_and_s": {"ωB97M-V": [-9.6, -9.6, -9.5, -9.5], "PW6B95-D3(BJ)": [-9.6, -9.6, -9.5, -9.5], "PBE0-D3(BJ)": [-9.6, -9.6, -9.5, -9.5], "r²SCAN-D4": [-9.6, -9.6, -9.5, -9.5], "range": [0.0, 0.0, 0.0, 0.0]}, "ωB97M-V_log10_chance_per_collision": [0.0, 0.0, 0.0, 0.0], "ωB97M-V_limited_at_300_°C_by": "the reactants' meeting, so this is only a ceiling, and the need to line up can make the real rate far lower", "ωB97M-V_tunnelling_factor_at_the_highest_saddle": [1.0, 1.0, 1.0, 1.0]}, "doubts": ["Some of these results are doubtful; see the notes after them."], "notes_on_the_results": {"doubts": ["Its highest saddle lies below the free reactants in electronic energy, where transition-state theory overstates the rate."]}, "run_times": ["search over shapes, conformers and spins, with the learned potential OrbMol-v2, 2 runs (34 to 42 atoms): 184 to 234 s each on 16 vCPUs (AMD EPYC).", "ωB97X-D3(BJ) relaxations and vibrations, and single points in four functionals, in PySCF (42 atoms): 6,239 s on 32 vCPUs (AMD EPYC).", "search over shapes, conformers and spins, with the learned potential OrbMol-v2, 2 runs (4 to 12 atoms): 11 to 26 s each on 4 vCPUs (AMD EPYC).", "ωB97X-D3(BJ) relaxations and vibrations, and single points in four functionals, in PySCF (4 atoms): 66 s on 4 vCPUs (AMD EPYC).", "ωB97X-D3(BJ) relaxations and vibrations, and single points in four functionals, in PySCF (34 atoms): 4,824 s on 16 vCPUs (AMD EPYC).", "ωB97X-D3(BJ) relaxations and vibrations, and single points in four functionals, in PySCF (12 atoms): 268 s on 8 vCPUs (AMD EPYC).", "search for a reaction's path, with the learned potential OrbMol-v2 (46 atoms): 4,340 s on 16 vCPUs (AMD EPYC).", "ωB97X-D3(BJ) single points along a path, in PySCF (46 atoms): 2,690 s on 32 vCPUs (AMD EPYC).", "ωB97X-D3(BJ) saddle search and vibrations, and single points in four functionals, in PySCF (46 atoms): 49,604 s on 32 vCPUs (AMD EPYC).", "ωB97X-D3(BJ) relaxation of a complex, its vibrations, and single points in four functionals, in PySCF, 3 runs (46 atoms): 15,124 to 18,976 s each on 32 vCPUs (AMD EPYC, Intel Xeon)."]}